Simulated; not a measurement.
{"material": "I4/m Ba₂CaWO₆(101) on P-3m1 TiS₂(0001)", "family": "junctions of semiconductors and insulators", "design": {"substrate": "TiS2", "film": "Ba2CaWO6", "fit": 1}, "method": "One abrupt interface between two stoichiometric slabs in vacuum, at 0 K, with the film strained to the substrate. Indices are on the axes of each space group's standard setting. Each crystal was relaxed beforehand in r²SCAN+rVV10 in VASP. The learned potential PET-MAD ranked its faces and endings, and with D3 chose the arrangement, and but for magnetic metals and some other magnets set the film's thinning and inner displacements and each slab's far face, which DFT holds as they are. r²SCAN+rVV10 in our DFT code (PAW, 480 eV, dipole correction) relaxed up to 6 Å on each side of the interface, and the same atoms of each slab alone, for up to three pairs of endings. The values are those of the pair with the highest work of separation less the cost of its two cuts, which is the potential's less what the bare slabs gain in DFT. Band edges are those of the unstrained bulk crystals in HSE06, plus any spin–orbit shift from r²SCAN in VASP, lined up by the atoms' potentials in each slab's middle, and followed to the interface along any field there.", "check_against_measurements": {"summary": "The valence offsets were compared with published measurements on 103 pairs, whatever face was measured, and the conduction offsets on 40, many of them derived from measured gaps. They were 0.91 and 0.93 eV off (root mean square). Half of the valence offsets were within 0.38 eV, but 19 missed by over 1 eV, and the worst by 3.9 eV. Sorted afterwards, those with a face that is said to be made neutral by a partly filled plane, or with a warning of a field, did no better than predicting no change, and those with a gap of over 6 eV were about 1.2 eV off. The work and the dipole are unchecked. About a fifth of the library was added after this comparison: most of its magnets, ordered alloys and semimetals, every crystal of over 24 atoms, and those with Pr, Nd or a noble gas.", "properties": {"valence offset": {"bar": "missed, with a mean error in a change of 0.92 eV, against a bar of 0.35 and 1.76 for predicting no change", "least_change_taken_as_resolved": "0.95 eV"}, "conduction offset": {"bar": "missed, with a mean error in a change of 0.70 eV, against a bar of 0.35 and 1.42 for predicting no change", "least_change_taken_as_resolved": "0.95 eV"}}}, "known_limit": "Our DFT code often warns that a k-mesh, which is shifted off Γ, lacks the crystal's symmetry. For 107 bulk crystals with that warning, the HSE06 gaps were within 0.1 eV of VASP's. Its effect on the slabs is untested.", "warnings": ["Nothing tests how far the two crystals would react in time, or whether this interface could be grown. Other faces, endings or oxygen contents can give very different values."], "caution": "Some of these results are doubtful; see the notes after them.", "substrate": {"formula": "TiS2", "space_group": "P-3m1", "lattice_lengths_A": [3.412, 3.412, 5.724], "face": "(0001)", "cells_in_the_ending": 1, "outer_planes_before_relaxing": "S, Ti at 1.4 Å, S at 2.8 Å", "on_the_relaxed_bare_face": "each element's outermost atom lies at a depth of 0.0 Å for S and 1.4 Å for Ti", "hse06_gap_eV": 0.61, "r2scan_rvv10_gap_without_spin_orbit_coupling_eV": 0.12, "spin_orbit_coupling_included": false, "bare_ionisation_energy_eV": 6.28, "bare_electron_affinity_eV": 5.67}, "film": {"formula": "Ba2CaWO6", "space_group": "I4/m", "lattice_lengths_A": [5.925, 5.925, 8.382], "face": "(101)", "cells_in_the_ending": 2, "outer_planes_before_relaxing": "Ca, Ba₂O₆ at 1.3 Å, W₂ at 2.4 Å", "on_the_relaxed_bare_face": "each element's outermost atom lies at a depth of 0.0 Å for Ca, 0.9 Å for O, 1.2 Å for Ba and 2.1 Å for W", "note": "The lattice lengths are the unstrained crystal's, and the bare levels the strained film's.", "hse06_gap_eV": 4.25, "r2scan_rvv10_gap_without_spin_orbit_coupling_eV": 3.27, "spin_orbit_coupling_included": true, "bare_ionisation_energy_eV": 4.22, "bare_electron_affinity_eV": -0.03}, "fit": "2 cells of Ba₂CaWO₆(101) on 6 of TiS₂(0001), with [1-1-1] along [1-100], in 60.5 Å² and 152 atoms; the film is strained by −0.2% and −0.3% in the plane and +0.4% along its normal", "values": {"valence_offset_eV": -0.44, "conduction_offset_eV": 3.19, "work_of_separation_J_per_m2": 0.59, "shortest_distance_across_A": 2.88, "interface_dipole_eV": -2.5, "alignment": "straddling (type I), with the lower conduction edge in TiS₂ and the higher valence edge in TiS₂"}, "standard_errors": {}, "definitions": {"valence_offset_eV": "The film's valence edge less the substrate's.", "conduction_offset_eV": "The film's conduction edge less the substrate's.", "work_of_separation_J_per_m2": "The energy to part the interface into two relaxed slabs, with the film still strained.", "shortest_distance_across_A": "The shortest distance between an atom of the substrate and one of the film.", "interface_dipole_eV": "How far joining raises the film's levels against the substrate's, from where a common vacuum level puts them."}, "search": ["the learned potential PET-MAD, with D3's dispersion, relaxed 32 placings, and has a work of separation of 0.91 J/m² for this one", "TiS₂ ends, before relaxing and in one cell of its face, in S, Ti at 1.4 Å, S at 2.8 Å", "Ba₂CaWO₆(101) is made neutral by a partly filled outer plane, and ends, before relaxing and in 2 cells of its face, in Ca, Ba₂O₆ at 1.3 Å, W₂ at 2.4 Å"], "other_endings": [], "bonding": "shortest distance across 2.88 Å (Ca–S, the film's atom first); contacts within 1.17 times their covalent radii and 0.7 Å of both atoms' shortest: Ca–S 5.0 per nm² at 2.88–2.89 Å, Ba–S 5.0 per nm² at 3.66–3.71 Å", "structure": {"cell_A": [[0.0, 5.91, 0.0], [-10.237, 0.0, 0.0], [0.0, 0.0, 56.0]], "symbols": "S Ti S S Ti S S Ti S S Ti S S Ti S S Ti S S Ti S S Ti S S Ti S S Ti S S Ti S S Ti S S Ti S S Ti S S Ti S S Ti S S Ti S S Ti S S Ti S S Ti S S Ti S S Ti S S Ti S S Ti S Ca Ba Ba O O O O O O W W O O O O O O Ba Ba Ca Ca Ba Ba O O O O O O W W O O O O O O Ba Ba Ca Ca Ba Ba O O O O O O W W O O O O O O Ba Ba Ca Ca Ba Ba O O O O O O W W O O O O O O Ba Ba Ca", "substrate_atoms": 72, "positions_from_the_learned_potential_A": [[-5.12, 0.98, 7.48], [-6.83, 5.9, 8.9], [-6.83, 1.97, 10.3], [-5.12, 0.98, 13.21], [-6.82, 0.0, 14.62], [-6.82, 1.97, 16.02], [-5.12, 0.98, 18.93], [-6.82, 0.0, 20.34], [-6.82, 1.97, 21.75], [-5.1, 0.99, 24.67], [-6.78, 5.9, 26.05], [-6.8, 1.98, 27.47], [-6.83, 3.93, 7.48], [-8.54, 2.94, 8.9], [-8.53, 4.92, 10.3], [-6.82, 3.94, 13.21], [-8.53, 2.96, 14.62], [-8.53, 4.93, 16.02], [-6.82, 3.94, 18.93], [-8.53, 2.96, 20.34], [-8.53, 4.93, 21.75], [-6.8, 3.94, 24.66], [-8.53, 2.94, 26.01], [-8.53, 4.89, 27.46], [-1.71, 0.98, 7.48], [-3.42, 5.9, 8.9], [-3.41, 1.97, 10.3], [-1.71, 0.98, 13.21], [-3.41, 0.0, 14.62], [-3.41, 1.97, 16.02], [-1.71, 0.98, 18.93], [-3.41, 0.0, 20.34], [-3.41, 1.97, 21.75], [-1.71, 0.99, 24.67], [-3.4, 0.02, 26.1], [-3.4, 1.99, 27.52], [-3.41, 3.93, 7.48], [-5.12, 2.94, 8.9], [-5.12, 4.92, 10.3], [-3.41, 3.94, 13.21], [-5.12, 2.96, 14.62], [-5.12, 4.93, 16.02], [-3.41, 3.94, 18.93], [-5.12, 2.96, 20.34], [-5.12, 4.93, 21.75], [-3.41, 3.96, 24.67], [-5.07, 2.97, 26.08], [-5.11, 4.93, 27.51], [-8.53, 0.98, 7.48], [-0.0, 5.9, 8.9], [-0.0, 1.97, 10.3], [-8.53, 0.98, 13.21], [0.0, 0.0, 14.62], [-0.0, 1.97, 16.02], [-8.53, 0.98, 18.93], [0.0, 0.0, 20.34], [-0.0, 1.97, 21.75], [-8.52, 0.98, 24.65], [-0.02, 5.89, 26.04], [-0.01, 1.98, 27.47], [-0.0, 3.93, 7.48], [-1.71, 2.94, 8.9], [-1.71, 4.92, 10.3], [-0.0, 3.94, 13.21], [-1.71, 2.96, 14.62], [-1.71, 4.93, 16.02], [-0.0, 3.94, 18.93], [-1.71, 2.96, 20.34], [-1.71, 4.93, 21.75], [-0.01, 3.94, 24.65], [-1.74, 2.98, 26.07], [-1.7, 4.93, 27.5], [-0.03, 3.83, 48.52], [-8.36, 0.92, 47.24], [-3.62, 3.86, 47.36], [-8.45, 4.06, 47.47], [-3.25, 1.19, 47.43], [-1.2, 5.24, 47.46], [-6.19, 2.47, 47.35], [-5.95, 5.22, 47.29], [-0.64, 2.03, 47.58], [-6.83, 3.88, 46.36], [-1.75, 0.91, 46.42], [-7.8, 2.59, 45.23], [-2.66, 5.58, 45.26], [-7.59, 5.27, 45.17], [-2.3, 2.4, 45.31], [-5.3, 3.74, 45.17], [-0.16, 0.75, 45.26], [-10.22, 3.9, 45.03], [-5.15, 0.92, 45.19], [-8.56, 0.93, 43.88], [-3.42, 3.88, 43.9], [-6.84, 3.89, 42.69], [-1.73, 0.93, 42.69], [-6.68, 0.97, 42.62], [-1.56, 3.92, 42.62], [-9.47, 2.53, 42.58], [-4.35, 5.48, 42.58], [-4.31, 2.29, 42.55], [-9.43, 5.24, 42.55], [-5.14, 0.93, 41.47], [-0.02, 3.89, 41.47], [-5.97, 5.49, 40.4], [-0.85, 2.53, 40.4], [-5.92, 2.29, 40.36], [-0.8, 5.24, 40.36], [-3.6, 0.89, 40.33], [-8.71, 3.85, 40.33], [-8.55, 0.93, 40.26], [-3.43, 3.89, 40.26], [-6.84, 3.89, 39.04], [-1.73, 0.93, 39.04], [-5.14, 0.93, 37.83], [-0.02, 3.89, 37.83], [-4.97, 3.93, 37.76], [-10.09, 0.97, 37.76], [-7.77, 5.48, 37.73], [-2.65, 2.53, 37.73], [-2.6, 5.24, 37.69], [-7.72, 2.29, 37.69], [-3.43, 3.89, 36.62], [-8.55, 0.93, 36.62], [-4.27, 2.53, 35.54], [-9.38, 5.49, 35.54], [-4.22, 5.25, 35.51], [-9.33, 2.29, 35.51], [-1.89, 3.85, 35.47], [-7.01, 0.89, 35.47], [-6.85, 3.89, 35.4], [-1.73, 0.93, 35.4], [-5.14, 0.94, 34.15], [-0.01, 3.89, 34.17], [-3.44, 3.88, 32.83], [-8.56, 0.94, 32.99], [-3.25, 1.12, 32.95], [-8.36, 4.13, 32.96], [-6.26, 2.44, 32.88], [-1.04, 5.46, 32.98], [-0.75, 2.24, 32.87], [-5.85, 5.14, 32.86], [-1.72, 0.93, 31.73], [-6.84, 3.91, 31.7], [-2.63, 5.51, 30.81], [-8.0, 2.76, 30.7], [-2.36, 2.34, 30.73], [-7.37, 5.49, 30.72], [-0.1, 0.69, 30.71], [-5.34, 3.57, 30.69], [-4.94, 0.93, 30.62], [-0.25, 3.9, 30.71], [-8.53, 0.98, 29.55]], "relaxed_positions_A": [[-5.12, 0.98, 7.48], [-6.83, 5.9, 8.9], [-6.83, 1.97, 10.3], [-5.12, 0.98, 13.21], [-6.82, 0.0, 14.62], [-6.82, 1.97, 16.02], [-5.12, 0.98, 18.93], [-6.82, 0.0, 20.34], [-6.82, 1.97, 21.75], [-5.1, 0.99, 24.67], [-6.79, 5.91, 26.04], [-6.8, 1.98, 27.47], [-6.83, 3.93, 7.48], [-8.54, 2.94, 8.9], [-8.53, 4.92, 10.3], [-6.82, 3.94, 13.21], [-8.53, 2.96, 14.62], [-8.53, 4.93, 16.02], [-6.82, 3.94, 18.93], [-8.53, 2.96, 20.34], [-8.53, 4.93, 21.75], [-6.8, 3.94, 24.66], [-8.53, 2.95, 26.0], [-8.54, 4.9, 27.46], [-1.71, 0.98, 7.48], [-3.42, 5.9, 8.9], [-3.41, 1.97, 10.3], [-1.71, 0.98, 13.21], [-3.41, 0.0, 14.62], [-3.41, 1.97, 16.02], [-1.71, 0.98, 18.93], [-3.41, 0.0, 20.34], [-3.41, 1.97, 21.75], [-1.72, 1.0, 24.67], [-3.41, 0.02, 26.11], [-3.4, 2.0, 27.52], [-3.41, 3.93, 7.48], [-5.12, 2.94, 8.9], [-5.12, 4.92, 10.3], [-3.41, 3.94, 13.21], [-5.12, 2.96, 14.62], [-5.12, 4.93, 16.02], [-3.41, 3.94, 18.93], [-5.12, 2.96, 20.34], [-5.12, 4.93, 21.75], [-3.41, 3.96, 24.68], [-5.08, 2.97, 26.08], [-5.12, 4.94, 27.51], [-8.53, 0.98, 7.48], [-0.0, 5.9, 8.9], [-0.0, 1.97, 10.3], [-8.53, 0.98, 13.21], [0.0, 0.0, 14.62], [0.0, 1.97, 16.02], [-8.53, 0.98, 18.93], [0.0, 0.0, 20.34], [0.0, 1.97, 21.75], [-8.52, 0.98, 24.65], [-0.02, 5.91, 26.03], [-0.01, 2.0, 27.46], [-0.0, 3.93, 7.48], [-1.71, 2.94, 8.9], [-1.71, 4.92, 10.3], [0.0, 3.94, 13.21], [-1.71, 2.96, 14.62], [-1.71, 4.93, 16.02], [0.0, 3.94, 18.93], [-1.71, 2.96, 20.34], [-1.71, 4.93, 21.75], [-0.01, 3.94, 24.65], [-1.73, 2.98, 26.07], [-1.69, 4.94, 27.5], [-0.03, 3.83, 48.53], [-8.35, 0.92, 47.26], [-3.62, 3.86, 47.38], [-8.45, 4.06, 47.49], [-3.25, 1.19, 47.45], [-1.19, 5.24, 47.48], [-6.18, 2.47, 47.37], [-5.95, 5.22, 47.31], [-0.63, 2.03, 47.6], [-6.83, 3.88, 46.38], [-1.75, 0.91, 46.44], [-7.79, 2.59, 45.24], [-2.65, 5.58, 45.28], [-7.58, 5.27, 45.19], [-2.3, 2.41, 45.32], [-5.29, 3.74, 45.19], [-0.15, 0.75, 45.28], [-10.22, 3.9, 45.05], [-5.15, 0.92, 45.21], [-8.55, 0.93, 43.9], [-3.42, 3.89, 43.91], [-6.84, 3.89, 42.71], [-1.72, 0.93, 42.71], [-6.67, 0.97, 42.64], [-1.56, 3.93, 42.64], [-9.47, 2.53, 42.6], [-4.35, 5.48, 42.6], [-4.3, 2.29, 42.57], [-9.42, 5.24, 42.57], [-5.13, 0.93, 41.49], [-0.02, 3.89, 41.49], [-5.97, 5.49, 40.41], [-0.85, 2.53, 40.41], [-5.92, 2.29, 40.38], [-0.8, 5.25, 40.38], [-3.59, 0.89, 40.35], [-8.71, 3.85, 40.35], [-8.55, 0.93, 40.28], [-3.43, 3.89, 40.28], [-6.84, 3.89, 39.06], [-1.72, 0.93, 39.06], [-5.14, 0.93, 37.85], [-0.02, 3.89, 37.85], [-4.97, 3.93, 37.78], [-10.09, 0.97, 37.78], [-7.76, 5.49, 37.74], [-2.64, 2.53, 37.74], [-2.6, 5.25, 37.71], [-7.72, 2.29, 37.71], [-3.43, 3.89, 36.63], [-8.55, 0.93, 36.63], [-4.26, 2.53, 35.56], [-9.38, 5.49, 35.56], [-4.21, 5.25, 35.53], [-9.33, 2.29, 35.53], [-1.89, 3.85, 35.49], [-7.01, 0.89, 35.49], [-6.84, 3.89, 35.42], [-1.72, 0.93, 35.42], [-5.14, 0.93, 34.19], [-0.01, 3.89, 34.21], [-3.43, 3.88, 32.91], [-8.56, 0.94, 33.04], [-3.26, 1.07, 32.94], [-8.37, 4.08, 32.94], [-6.22, 2.44, 32.85], [-1.01, 5.46, 32.96], [-0.8, 2.25, 32.88], [-5.89, 5.14, 32.87], [-1.73, 0.93, 31.72], [-6.82, 3.91, 31.69], [-2.62, 5.5, 30.81], [-7.96, 2.73, 30.69], [-2.39, 2.34, 30.74], [-7.41, 5.47, 30.73], [-0.1, 0.73, 30.71], [-5.32, 3.62, 30.68], [-4.95, 0.93, 30.65], [-0.23, 3.9, 30.74], [-8.53, 0.98, 29.55]], "largest_force_eV_per_A": 0.065}, "notes_on_the_results": {"warnings": ["Ba₂CaWO₆'s bare levels, and so the dipole, are those of its partly filled plane, and may be far from a real surface's. So may the line-up, where the crystals hardly bond."]}, "run_times": ["structure search with the learned potential PET-MAD and D3 (152 atoms): 318 s on 16 vCPUs (AMD EPYC).", "r²SCAN+rVV10 potentials and edges of a bulk crystal in our DFT code, 2 runs (3 to 10 atoms): 9 to 16 s each on 16 vCPUs (Intel Xeon).", "HSE06 band edges of a bulk crystal in our DFT code, 2 runs (3 to 10 atoms): 11 to 12 s each on 16 vCPUs (AMD EPYC, Intel Xeon).", "r²SCAN+rVV10 relaxation of a slab in our DFT code, 3 runs (72 to 152 atoms): 63 to 660 s each on 16 vCPUs (Intel Xeon).", "r²SCAN+rVV10 single point of a slab in our DFT code, 3 runs (72 to 152 atoms): 29 to 232 s each on 16 vCPUs (AMD EPYC, Intel Xeon)."]}